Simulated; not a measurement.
{"formula": "Ba7Pt(BO3)6", "space_group": "R-3", "property": "infrared spectrum", "method": {"name": "r²SCAN, from the harmonic vibrations at Γ and the Born charges", "program": "dft", "known_error": "In our tests of r²SCAN on 200 measured infrared and Raman lines of 41 crystals, half of the frequencies were within 1.6% and nine in ten within 7%, soft ones worst, but no intensity was compared with a measurement."}, "notes": ["By symmetry, the optical modes are 15Ag + 15Eg, seen in Raman spectra alone; and 16Au + 16Eu, seen in infrared spectra alone.", "Only a few kinds of bond are examined in naming a mode's motion, so it may also stretch others.", "The lines are at their harmonic, transverse frequencies. Stability away from Γ wasn't calculated. Intensities are areas, averaged over directions and for a mole of the formula as it's written. A relative one has the largest as 100, and is null where symmetry forbids the line. Brackets give the direction of the field that is absorbed. Only the main shares of the kinetic energy are given.", "The values leave out spin–orbit coupling.", "The remaining notes are on the crystal's structure and ground state.", "In our tests on compounds of Rh, Ir, Pd, Pt or Au with oxygen or a halogen, the gap in r²SCAN was typically 30 to 50% narrower than HSE06's, which may itself be too wide.", "With spin–orbit coupling a gap in r²SCAN is usually too narrow, so it needn't be nearer the real one than the gap without."], "structure": {"cell": {"a": 13.09, "c": 9.503}, "sites": [["Ba", "3a", 0, 0, 0], ["Ba", "18f", 0.0347, 0.4668, 0.2995], ["Pt", "3b", 0, 0, 0.5], ["B", "18f", 0.0561, 0.1879, 0.2555], ["O", "18f", 0.0092, 0.2536, 0.2048], ["O", "18f", 0.0261, 0.1481, 0.3964], ["O", "18f", 0.0346, 0.8668, 0.1809]], "relaxed_in": "r²SCAN", "starting_structure": "a guess, made by putting other elements into another crystal's structure, and relaxing or resizing it with learned potentials"}, "values": {"infrared_active_lines": 32, "strongest_line_cm-1": 1120, "its_intensity_km_per_mol": 7480, "total_intensity_km_per_mol": 24787, "highest_polar_longitudinal_frequency_cm-1": 1342, "lines": [{"frequency_cm-1": 61, "symmetry": "Eu (⊥ c)", "relative_intensity": 0, "raman_active": false, "kinetic_energy": "Ba 87%"}, {"frequency_cm-1": 67, "symmetry": "Au (∥ c)", "relative_intensity": 0, "raman_active": false, "kinetic_energy": "Ba 91%"}, {"frequency_cm-1": 68, "symmetry": "Ag", "relative_intensity": null, "raman_active": true, "kinetic_energy": "Ba 91%"}, {"frequency_cm-1": 71, "symmetry": "Eg", "relative_intensity": null, "raman_active": true, "kinetic_energy": "Ba 97%"}, {"frequency_cm-1": 81, "symmetry": "Eu (⊥ c)", "relative_intensity": 0, "raman_active": false, "kinetic_energy": "Ba 92%"}, {"frequency_cm-1": 83, "symmetry": "Ag", "relative_intensity": null, "raman_active": true, "kinetic_energy": "Ba 84%"}, {"frequency_cm-1": 92, "symmetry": "Au (∥ c)", "relative_intensity": 0, "raman_active": false, "kinetic_energy": "Ba 80%, O 16%"}, {"frequency_cm-1": 98, "symmetry": "Ag", "relative_intensity": null, "raman_active": true, "kinetic_energy": "Ba 94%"}, {"frequency_cm-1": 99, "symmetry": "Eg", "relative_intensity": null, "raman_active": true, "kinetic_energy": "Ba 94%"}, {"frequency_cm-1": 109, "symmetry": "Eu (⊥ c)", "relative_intensity": 5, "raman_active": false, "kinetic_energy": "Ba 57%, Pt 27%"}, {"frequency_cm-1": 123, "symmetry": "Au (∥ c)", "relative_intensity": 5, "raman_active": false, "kinetic_energy": "Ba 40%, Pt 36%, O 21%"}, {"frequency_cm-1": 125, "symmetry": "Au (∥ c)", "relative_intensity": 0, "raman_active": false, "kinetic_energy": "Ba 87%"}, {"frequency_cm-1": 130, "symmetry": "Eg", "relative_intensity": null, "raman_active": true, "kinetic_energy": "Ba 90%"}, {"frequency_cm-1": 137, "symmetry": "Eu (⊥ c)", "relative_intensity": 0, "raman_active": false, "kinetic_energy": "Ba 56%, Pt 22%, O 20%"}, {"frequency_cm-1": 152, "symmetry": "Ag", "relative_intensity": null, "raman_active": true, "kinetic_energy": "O 78%", "motion": "shifts BO₃ groups"}, {"frequency_cm-1": 158, "symmetry": "Eg", "relative_intensity": null, "raman_active": true, "kinetic_energy": "O 80%", "motion": "shifts BO₃ groups"}, {"frequency_cm-1": 168, "symmetry": "Eu (⊥ c)", "relative_intensity": 17, "raman_active": false, "kinetic_energy": "O 72%, Ba 21%"}, {"frequency_cm-1": 174, "symmetry": "Au (∥ c)", "relative_intensity": 1, "raman_active": false, "kinetic_energy": "O 77%"}, {"frequency_cm-1": 180, "symmetry": "Ag", "relative_intensity": null, "raman_active": true, "kinetic_energy": "O 89%"}, {"frequency_cm-1": 186, "symmetry": "Au (∥ c)", "relative_intensity": 1, "raman_active": false, "kinetic_energy": "O 73%"}, {"frequency_cm-1": 195, "symmetry": "Eu (⊥ c)", "relative_intensity": 2, "raman_active": false, "kinetic_energy": "O 79%", "motion": "shifts BO₃ groups"}, {"frequency_cm-1": 197, "symmetry": "Eg", "relative_intensity": null, "raman_active": true, "kinetic_energy": "O 91%", "motion": "turns BO₃ groups"}, {"frequency_cm-1": 224, "symmetry": "Ag", "relative_intensity": null, "raman_active": true, "kinetic_energy": "O 86%", "motion": "turns BO₃ groups"}, {"frequency_cm-1": 241, "symmetry": "Eg", "relative_intensity": null, "raman_active": true, "kinetic_energy": "O 89%"}, {"frequency_cm-1": 247, "symmetry": "Eu (⊥ c)", "relative_intensity": 14, "raman_active": false, "kinetic_energy": "O 83%"}, {"frequency_cm-1": 250, "symmetry": "Ag", "relative_intensity": null, "raman_active": true, "kinetic_energy": "O 85%", "motion": "shifts BO₃ groups"}, {"frequency_cm-1": 261, "symmetry": "Eu (⊥ c)", "relative_intensity": 3, "raman_active": false, "kinetic_energy": "O 92%", "motion": "turns BO₃ groups"}, {"frequency_cm-1": 267, "symmetry": "Eg", "relative_intensity": null, "raman_active": true, "kinetic_energy": "O 88%"}, {"frequency_cm-1": 270, "symmetry": "Au (∥ c)", "relative_intensity": 5, "raman_active": false, "kinetic_energy": "O 68%, Pt 20%"}, {"frequency_cm-1": 273, "symmetry": "Eg", "relative_intensity": null, "raman_active": true, "kinetic_energy": "O 90%"}, {"frequency_cm-1": 273, "symmetry": "Au (∥ c)", "relative_intensity": 8, "raman_active": false, "kinetic_energy": "O 78%"}, {"frequency_cm-1": 297, "symmetry": "Eu (⊥ c)", "relative_intensity": 3, "raman_active": false, "kinetic_energy": "O 79%", "motion": "shifts BO₃ groups"}, {"frequency_cm-1": 310, "symmetry": "Au (∥ c)", "relative_intensity": 5, "raman_active": false, "kinetic_energy": "O 84%"}, {"frequency_cm-1": 324, "symmetry": "Ag", "relative_intensity": null, "raman_active": true, "kinetic_energy": "O 84%, B 16%", "motion": "shifts BO₃ groups"}, {"frequency_cm-1": 327, "symmetry": "Eg", "relative_intensity": null, "raman_active": true, "kinetic_energy": "O 89%"}, {"frequency_cm-1": 328, "symmetry": "Au (∥ c)", "relative_intensity": 2, "raman_active": false, "kinetic_energy": "O 96%", "motion": "turns BO₃ groups"}, {"frequency_cm-1": 335, "symmetry": "Ag", "relative_intensity": null, "raman_active": true, "kinetic_energy": "O 93%", "motion": "turns BO₃ groups"}, {"frequency_cm-1": 365, "symmetry": "Eu (⊥ c)", "relative_intensity": 5, "raman_active": false, "kinetic_energy": "O 74%, Pt 19%"}, {"frequency_cm-1": 574, "symmetry": "Ag", "relative_intensity": null, "raman_active": true, "kinetic_energy": "O 93%", "motion": "bends BO₃ groups"}, {"frequency_cm-1": 576, "symmetry": "Eg", "relative_intensity": null, "raman_active": true, "kinetic_energy": "O 93%", "motion": "bends BO₃ groups"}, {"frequency_cm-1": 591, "symmetry": "Eu (⊥ c)", "relative_intensity": 0, "raman_active": false, "kinetic_energy": "O 92%", "motion": "bends BO₃ groups"}, {"frequency_cm-1": 592, "symmetry": "Au (∥ c)", "relative_intensity": 0, "raman_active": false, "kinetic_energy": "O 92%", "motion": "bends BO₃ groups"}, {"frequency_cm-1": 608, "symmetry": "Ag", "relative_intensity": null, "raman_active": true, "kinetic_energy": "O 86%", "motion": "bends BO₃ groups"}, {"frequency_cm-1": 608, "symmetry": "Eg", "relative_intensity": null, "raman_active": true, "kinetic_energy": "O 87%", "motion": "bends BO₃ groups"}, {"frequency_cm-1": 613, "symmetry": "Au (∥ c)", "relative_intensity": 0, "raman_active": false, "kinetic_energy": "O 87%", "motion": "bends BO₃ groups"}, {"frequency_cm-1": 629, "symmetry": "Eu (⊥ c)", "relative_intensity": 2, "raman_active": false, "kinetic_energy": "O 87%", "motion": "bends BO₃ groups"}, {"frequency_cm-1": 733, "symmetry": "Eu (⊥ c)", "relative_intensity": 9, "raman_active": false, "kinetic_energy": "B 78%, O 22%", "motion": "bends BO₃ groups"}, {"frequency_cm-1": 737, "symmetry": "Au (∥ c)", "relative_intensity": 2, "raman_active": false, "kinetic_energy": "B 77%, O 23%", "motion": "bends BO₃ groups"}, {"frequency_cm-1": 741, "symmetry": "Eg", "relative_intensity": null, "raman_active": true, "kinetic_energy": "B 79%, O 21%", "motion": "bends BO₃ groups"}, {"frequency_cm-1": 748, "symmetry": "Ag", "relative_intensity": null, "raman_active": true, "kinetic_energy": "B 76%, O 24%", "motion": "bends BO₃ groups"}, {"frequency_cm-1": 909, "symmetry": "Au (∥ c)", "relative_intensity": 5, "raman_active": false, "kinetic_energy": "O 97%", "motion": "stretches B–O symmetrically"}, {"frequency_cm-1": 910, "symmetry": "Eg", "relative_intensity": null, "raman_active": true, "kinetic_energy": "O 99%", "motion": "stretches B–O symmetrically"}, {"frequency_cm-1": 911, "symmetry": "Eu (⊥ c)", "relative_intensity": 2, "raman_active": false, "kinetic_energy": "O 98%", "motion": "stretches B–O symmetrically"}, {"frequency_cm-1": 915, "symmetry": "Ag", "relative_intensity": null, "raman_active": true, "kinetic_energy": "O 99%", "motion": "stretches B–O symmetrically"}, {"frequency_cm-1": 1120, "symmetry": "Au (∥ c)", "relative_intensity": 100, "raman_active": false, "kinetic_energy": "B 72%, O 28%", "motion": "stretches B–O antisymmetrically"}, {"frequency_cm-1": 1143, "symmetry": "Eu (⊥ c)", "relative_intensity": 52, "raman_active": false, "kinetic_energy": "B 71%, O 29%", "motion": "stretches B–O antisymmetrically"}, {"frequency_cm-1": 1151, "symmetry": "Eg", "relative_intensity": null, "raman_active": true, "kinetic_energy": "B 70%, O 30%", "motion": "stretches B–O antisymmetrically"}, {"frequency_cm-1": 1208, "symmetry": "Ag", "relative_intensity": null, "raman_active": true, "kinetic_energy": "B 70%, O 30%", "motion": "stretches B–O antisymmetrically"}, {"frequency_cm-1": 1304, "symmetry": "Eu (⊥ c)", "relative_intensity": 72, "raman_active": false, "kinetic_energy": "B 75%, O 25%", "motion": "stretches B–O antisymmetrically"}, {"frequency_cm-1": 1316, "symmetry": "Eg", "relative_intensity": null, "raman_active": true, "kinetic_energy": "B 74%, O 26%", "motion": "stretches B–O antisymmetrically"}, {"frequency_cm-1": 1322, "symmetry": "Ag", "relative_intensity": null, "raman_active": true, "kinetic_energy": "B 75%, O 25%", "motion": "stretches B–O antisymmetrically"}, {"frequency_cm-1": 1323, "symmetry": "Au (∥ c)", "relative_intensity": 6, "raman_active": false, "kinetic_energy": "B 74%, O 26%", "motion": "stretches B–O antisymmetrically"}]}, "ground_state": {"method": "r²SCAN", "program": "dft", "energy_above_hull_meV_per_atom": 0, "magnetic_order": "none"}, "notes_on_the_results": {"notes": ["The Born charges, as means over directions and each element's atoms, are 2.73 for Ba, 2.81 for Pt, 2.09 for B and −1.92 for O. A line's dipole needn't follow from the mean Born charges, since their principal values run from 2.27 to 3.49 for Ba, from 0.46 to 3.36 for B and from −3.08 to −0.98 for O."]}, "run_times": {"this_property": ["r²SCAN DFPT Γ-point phonons, permittivity and Born charges with their ground state (32 atoms, 3×3×3 k-mesh, further k-points of its own for the field's response): 72 s on 16 vCPUs (AMD EPYC)."]}}